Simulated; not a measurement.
{"series": "Paramagnetic Hg on a cation's site, where that cation's formal charge and the defect's charge add to +1, with S = 1/2", "what_changes": "the host or the site, and with them perhaps the atom that holds the spin", "about": "These values are gathered from the members' own records, and the series may have further members that aren't given here. A pair of members is compared in the methods that have both. The methods disagree on it if two put it in opposite orders, each by more than any stated margin, and it's otherwise too close to tell if one is within that margin. Signs are counted likewise. A percentage is null where the mean size is within the margin. Agreement between methods doesn't show that they're right.", "quantities": [{"quantity": "the isotropic hyperfine coupling of ¹⁹⁹Hg, in MHz", "methods_and_checks": ["These are calculated by DFT in VASP, in HSE06, a dielectric-dependent PBE0, r²SCAN and PBEsol, all at HSE06's static structure, with no spin–orbit coupling. Even in the hybrids, a small isotropic part can be off by tens of per cent or more for that reason, as each record's tests on radicals show. Each cell has one k-point. For the same spin density a coupling goes as 1/S. Against measured couplings, HSE06's median error in size was 7% for nuclei other than transition-metal guests' own, which passed our check, and 39% for those, which missed it: d³ and d⁵ ions were too small, and the d⁷ and d⁸ ions of Co, Ni and Cu too large."], "members": [{"member": "Hg_Hf(-3) in monoclinic HfO₂", "note": "never the lowest charge", "HSE06": 31831.0, "DD-PBE0": 31513.0, "r²SCAN": 31761.0}, {"member": "Hg_Mg(-1) in rock-salt MgO", "HSE06": 25292.0, "DD-PBE0": 26225.0, "r²SCAN": 25541.0}, {"member": "Hg_Si(-3) in β-Si₃N₄", "note": "never the lowest charge", "HSE06": 20152.0, "DD-PBE0": 20089.0, "r²SCAN": 20493.0}]}, {"quantity": "the net spin in the space that is nearer to the guest than to any other atom, in electrons", "methods_and_checks": ["These are calculated by DFT in VASP, in HSE06, a dielectric-dependent PBE0, r²SCAN and PBEsol, all at HSE06's static structure, with no spin–orbit coupling. Even in the hybrids, a small isotropic part can be off by tens of per cent or more for that reason, as each record's tests on radicals show. Each cell has one k-point. For the same spin density a coupling goes as 1/S. Against measured couplings, HSE06's median error in size was 7% for nuclei other than transition-metal guests' own, which passed our check, and 39% for those, which missed it: d³ and d⁵ ions were too small, and the d⁷ and d⁸ ions of Co, Ni and Cu too large."], "members": [{"member": "Hg_Hf(-3) in monoclinic HfO₂", "note": "never the lowest charge", "HSE06": 0.456, "DD-PBE0": 0.45, "r²SCAN": 0.434, "PBEsol": 0.392}, {"member": "Hg_Mg(-1) in rock-salt MgO", "HSE06": 0.325, "DD-PBE0": 0.338, "r²SCAN": 0.315, "PBEsol": 0.262}, {"member": "Hg_Si(-3) in β-Si₃N₄", "note": "never the lowest charge", "HSE06": 0.457, "DD-PBE0": 0.457, "r²SCAN": 0.445, "PBEsol": 0.411}], "agreement": {"margin": 0.02, "all methods": {"on_each_member's_sign": {"agree": 3, "disagree": 0}, "on_each_pair's_order": {"agree": 2, "disagree": 0, "too_close_to_tell": 1}}, "DD-PBE0 against HSE06": {"on_each_member's_sign": {"agree": 3, "disagree": 0}, "on_each_pair's_order": {"agree": 2, "disagree": 0, "too_close_to_tell": 1}, "mean_difference": 0.00233, "mean_absolute_difference_as_percent_of_the_mean_size": 1.5, "mean_absolute_difference_in_changes_between_members_as_percent_of_their_mean_size": 14.4}, "r²SCAN against HSE06": {"on_each_member's_sign": {"agree": 3, "disagree": 0}, "on_each_pair's_order": {"agree": 2, "disagree": 0, "too_close_to_tell": 1}, "mean_difference": -0.0147, "mean_absolute_difference_as_percent_of_the_mean_size": 3.6, "mean_absolute_difference_in_changes_between_members_as_percent_of_their_mean_size": 9.1}, "PBEsol against HSE06": {"on_each_member's_sign": {"agree": 3, "disagree": 0}, "on_each_pair's_order": {"agree": 2, "disagree": 0, "too_close_to_tell": 1}, "mean_difference": -0.0577, "mean_absolute_difference_as_percent_of_the_mean_size": 14.0, "mean_absolute_difference_in_changes_between_members_as_percent_of_their_mean_size": 13.6}}}]}